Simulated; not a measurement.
{"formula": "Zr3V2Ga6", "space_group": "Pmmn", "property": "Bader charges", "method": {"name": "r²SCAN, with Bader's analysis of the density", "program": "our DFT code", "known_error": "In our tests on over 100 crystals, our DFT code's and VASP's mean charges of an element differed by 0.01 e in the median, and by about 0.3 e at most, in perchlorates, where our DFT code's match a calculation with all the electrons."}, "notes": ["Sites are numbered by element in the order of the structure's list, and are given only where an element's atoms differ by 0.05 e or more.", "A Bader charge is not an oxidation state: in a salt it's usually smaller, and in an alloy it also counts how the atoms share the space.", "Our own script averages the atoms' charges, and gives any maximum of the density on a bond between two like atoms of a non-metal or metalloid to those atoms.", "Electrons between the atoms, as in an electride, count as an atom's unless the density has a maximum there."], "caution": "The crystal's structure or ground state is in some doubt; see the notes after the results.", "values": {"mean_charges_e": {"Zr": 1.33, "V": 0.56, "Ga": -0.85}, "charges_of_unlike_sites_e": {"Ga1": -0.72, "Ga2": -1.03, "Ga3": -0.89, "Ga4": -0.78}, "mean_basin_volumes_Å3": {"Zr": 15.5, "V": 13.0, "Ga": 19.3}}, "structure": {"origin_choice": 2, "cell": {"a": 5.448, "b": 8.868, "c": 7.799}, "sites": [["Zr", "2a", 0.25, 0.25, 0.2262], ["Zr", "4e", 0.25, 0.529, 0.6468], ["V", "4c", 0, 0, 0], ["Ga", "2a", 0.25, 0.25, 0.8688], ["Ga", "2b", 0.25, 0.75, 0.9281], ["Ga", "4e", 0.25, 0.5605, 0.273], ["Ga", "4f", 0.0097, 0.25, 0.5468]], "relaxed_in": "r²SCAN", "starting_structure": "a guess, made by putting other elements into another crystal's structure, and relaxing or resizing it with learned potentials"}, "ground_state": {"method": "r²SCAN", "program": "our DFT code", "energy_above_hull_meV_per_atom": 15, "magnetic_order": "antiferromagnetic"}, "notes_on_the_results": {"notes": ["The remaining notes are on the crystal's structure and ground state.", "Only some starts reach its moments, and DFT often gives such a metal moments that the real one lacks, so this one's may not be real."]}, "run_times": {"this_property": ["Our DFT code, r²SCAN single point with Bader charges (22 atoms, 240 k-points, spin-polarised): 2.0 min on 16 vCPUs (Intel Xeon)."]}}